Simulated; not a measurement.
{"series": "Adsorption of the hydrogen halides on Ge(100)-(2×1), with one Cl on each dimer atom, beyond DFT", "what_changes": "the halogen", "about": "These values are gathered from the members' own records, and the series may have further members that aren't given here. A pair of members is compared in the methods that have both. The methods disagree on it if two put it in opposite orders, each by more than any stated margin, and it's otherwise too close to tell if one is within that margin. Signs are counted likewise. A percentage is null where the mean size is within the margin. Agreement between methods doesn't show that they're right.", "quantities": [{"quantity": "adsorption energy, in eV", "methods_and_checks": ["Plane-wave PAW DFT, with one adsorbate in a periodic slab's cell. A learned potential proposed the poses, r²SCAN+rVV10 relaxed the best, and the other functionals took its lowest structure, which they relaxed again on metals and left as it was elsewhere, so another form may be lower in them. Each value is for the lowest structure found in which the adsorbate stays whole, counted from the clean slab and the free adsorbate, and is negative for binding. A member that reacted in every start, or in effect in its lowest structure, is missing. Reactions weren't searched for and no barrier was calculated, so a member with no remark on a lower product may be only metastable too. Members can also differ in their cell, as each one's coverage shows, and unlike surfaces in their slab's thickness and in how fully they're ended. The methods beyond DFT are single points on r²SCAN+rVV10's structures. The RPA takes the whole slab and PBEsol's orbitals, and rSE adds renormalised single excitations. A CCSD(T)-corrected value is RPA+rSE's on the slab, or failing that r²SCAN+rVV10's, plus CCSD(T)'s difference from it on a capped cluster."], "members": [{"member": "HF", "note": "0.8 per nm²; hydrogen-bonded, reaching below the outermost atoms; in r²SCAN+rVV10 its class is unchecked against measurements; in RPA+rSE its class is unchecked against measurements", "RPA+rSE": -0.42, "RPA": -0.26, "r²SCAN+rVV10": -0.45, "rev-vdW-DF2": -0.34, "RPBE-D3": -0.23, "HSE06-D3": -0.32, "ωB97M-V": -0.44}, {"member": "HCl", "note": "0.8 per nm²; no bond to the surface; in r²SCAN+rVV10 its class is unchecked against measurements; in RPA+rSE its class is unchecked against measurements", "RPA+rSE": -0.16, "RPA": -0.12, "r²SCAN+rVV10": -0.16, "rev-vdW-DF2": -0.14, "RPBE-D3": -0.14, "HSE06-D3": -0.16, "ωB97M-V": -0.15}], "agreement": {"margin": 0.05, "all methods": {"on_each_member's_sign": {"agree": 2, "disagree": 0}, "on_each_pair's_order": {"agree": 1, "disagree": 0}}, "RPA against RPA+rSE": {"on_each_member's_sign": {"agree": 2, "disagree": 0}, "on_each_pair's_order": {"agree": 1, "disagree": 0}, "mean_difference": 0.1, "mean_absolute_difference_as_percent_of_the_mean_size": 34.5, "mean_absolute_difference_in_changes_between_members_as_percent_of_their_mean_size": 46.2}, "r²SCAN+rVV10 against RPA+rSE": {"on_each_member's_sign": {"agree": 2, "disagree": 0}, "on_each_pair's_order": {"agree": 1, "disagree": 0}, "mean_difference": -0.015, "mean_absolute_difference_as_percent_of_the_mean_size": 5.2, "mean_absolute_difference_in_changes_between_members_as_percent_of_their_mean_size": 11.5}, "rev-vdW-DF2 against RPA+rSE": {"on_each_member's_sign": {"agree": 2, "disagree": 0}, "on_each_pair's_order": {"agree": 1, "disagree": 0}, "mean_difference": 0.05, "mean_absolute_difference_as_percent_of_the_mean_size": 17.2, "mean_absolute_difference_in_changes_between_members_as_percent_of_their_mean_size": 23.1}, "RPBE-D3 against RPA+rSE": {"on_each_member's_sign": {"agree": 2, "disagree": 0}, "on_each_pair's_order": {"agree": 1, "disagree": 0}, "mean_difference": 0.105, "mean_absolute_difference_as_percent_of_the_mean_size": 36.2, "mean_absolute_difference_in_changes_between_members_as_percent_of_their_mean_size": 65.4}, "HSE06-D3 against RPA+rSE": {"on_each_member's_sign": {"agree": 2, "disagree": 0}, "on_each_pair's_order": {"agree": 1, "disagree": 0}, "mean_difference": 0.05, "mean_absolute_difference_as_percent_of_the_mean_size": 17.2, "mean_absolute_difference_in_changes_between_members_as_percent_of_their_mean_size": 38.5}, "ωB97M-V against RPA+rSE": {"on_each_member's_sign": {"agree": 2, "disagree": 0}, "on_each_pair's_order": {"agree": 1, "disagree": 0}, "mean_difference": -0.005, "mean_absolute_difference_as_percent_of_the_mean_size": 5.2, "mean_absolute_difference_in_changes_between_members_as_percent_of_their_mean_size": 11.5}}}]}